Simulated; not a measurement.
{"material": "Pm-3m BaNbO₃(100) on P-4m2 Si₃Ge(210) [diamond structure (310)]", "family": "metals on semiconductors and insulators", "design": {"substrate": "Si3Ge", "film": "BaNbO3", "fit": 1}, "method": "One abrupt interface between two stoichiometric slabs in vacuum, at 0 K, with the film strained to the substrate. Indices are on the axes of each space group's standard setting. Each crystal was relaxed beforehand in r²SCAN+rVV10 in VASP. The learned potential PET-MAD ranked its faces and endings, and with D3 chose the arrangement, and but for magnetic metals and some other magnets set the film's thinning and inner displacements and each slab's far face, which DFT holds as they are. r²SCAN+rVV10 in our DFT code (PAW, 480 eV, dipole correction) relaxed up to 6 Å on each side of the interface, and the same atoms of each slab alone, for up to three pairs of endings. The values are those of the pair with the highest work of separation less the cost of its two cuts, which is the potential's less what the bare slabs gain in DFT. Band edges are those of the unstrained bulk crystals in HSE06, plus any spin–orbit shift from r²SCAN in VASP, lined up by the atoms' potentials in each slab's middle, and followed to the interface along any field there.", "check_against_measurements": {"summary": "The barriers were compared with published measurements on 249 pairs, whatever face was measured and with a pair's two barriers related by its measured gap, and were 0.45 eV off for electrons and 0.53 for holes (root mean square), with the largest misses on wide gaps. Their differences between two substrates under one metal beat predicting none, though for electrons only narrowly without the gaps of over 5 eV, but those between two metals on one substrate didn't: they were 0.44 eV off against 0.38, though 70% of those measured at 0.2 eV or more had the right sign. The works were compared with those of 62 pairs, mostly from liquid drops on ceramics or glass and then raised by 28% (the median by which the solid metals' calculated surface energies exceed their liquids' measured surface tensions), and were 0.76 J/m² too high on average, most of all on nitrides, SiC and diamond, and their differences were worse than predicting none (1.04 against 0.54 J/m²). The dipole is unchecked. Where two metals' barriers were calculated to differ by 0.65 eV or more, the measured difference was typically a third of that, so a ranking of metals is the calculation's, and may not hold in real contacts. The 25 electron barriers that were calculated at 0.6 eV or less, with 1.5 eV or more for holes, were 0.5 eV too low on average. About a fifth of the library was added after this comparison: most of its magnets, ordered alloys and semimetals, every crystal of over 24 atoms, and those with Pr, Nd or a noble gas. Eleven electron barriers with those metals, seven of them Cr's, were then 0.77 eV off, or 0.43 without Cr on BN, which was 2.2 eV too low. Three more were stopped unfinished.", "properties": {"electron barrier": {"bar": "missed, with an error in a change of substrate of 0.63 eV, against a bar of 0.40 and 1.31 for predicting no change", "least_change_taken_as_resolved": "0.65 eV"}, "hole barrier": {"bar": "missed, with an error in a change of substrate of 0.80 eV, against a bar of 0.40 and 1.71 for predicting no change", "least_change_taken_as_resolved": "0.8 eV"}}, "failed": {"a barrier's change between two metals on one substrate": "an error of 0.44 eV, against a bar of 0.40 and 0.38 for predicting no change", "work of separation": "an error in a change of 1.04 J/m², against a bar of 0.45 and 0.54 for predicting no change"}}, "known_limit": "Against measurements of liquid metals on crystals with a gap, this method's works of separation did worse than predicting no change. They are those of ideal, clean faces, and can be many times the measured ones, above all on diamond, SiC and nitrides.", "warnings": ["Under this face, Si₃Ge's ordered cell has planes with unlike shares of Si and Ge, where a random alloy's are alike. So its bare levels and the values belong to this ordering and ending, and needn't be the alloy's.", "BaNbO₃ is taken to have no magnetic order, and so has no spin here, whether or not r²SCAN would give it a moment.", "Si₃Ge is a small ordered cell, which stands for a crystal whose mixed atoms are usually disordered. Its gap and band edges may differ from a random one's by a few tenths of an eV.", "Nothing tests how far the two crystals would react in time, or whether this interface could be grown. Other faces, endings or oxygen contents can give very different values."], "caution": "Some of these results are doubtful; see the notes after them.", "substrate": {"formula": "Si3Ge", "space_group": "P-4m2", "lattice_lengths_A": [3.868, 3.868, 5.496], "face": "(210)", "cells_in_the_ending": 1, "outer_planes_before_relaxing": "Si, SiGe at 0.9 Å, Si₂ at 1.7 Å, SiGe at 2.6 Å (the cut goes through a plane of Si₂, and leaves it partly filled, with Si)", "on_the_relaxed_bare_face": "each element's outermost atom lies at a depth of 0.0 Å for Si and 1.1 Å for Ge", "hse06_gap_eV": 0.82, "r2scan_rvv10_gap_without_spin_orbit_coupling_eV": 0.47, "spin_orbit_coupling_included": true, "bare_ionisation_energy_eV": 5.1, "bare_electron_affinity_eV": 4.27}, "film": {"formula": "BaNbO3", "space_group": "Pm-3m", "lattice_lengths_A": [4.087, 4.087, 4.087], "face": "(100)", "cells_in_the_ending": 1, "outer_planes_before_relaxing": "NbO₂, BaO at 2.0 Å", "on_the_relaxed_bare_face": "each element's outermost atom lies at a depth of 0.0 Å for O, 0.1 Å for Nb and 2.0 Å for Ba", "note": "The lattice lengths are the unstrained crystal's, and the bare levels the strained film's.", "bare_work_function_eV": 2.26}, "fit": "6 cells of BaNbO₃(100) on 2 of Si₃Ge(210), with [011] along [001], in 95.1 Å² and 206 atoms; the film is strained by −0.2% and −4.9% in the plane and +1.8% along its normal", "values": {"electron_barrier_eV": 0.5, "hole_barrier_eV": 0.32, "work_of_separation_J_per_m2": 1.47, "shortest_distance_across_A": 1.73, "interface_dipole_eV": -2.51}, "standard_errors": {"work_of_separation_J_per_m2": 0.02, "electron_barrier_eV": 0.08, "hole_barrier_eV": 0.08, "interface_dipole_eV": 0.03, "shortest_distance_across_A": 0.74}, "definitions": {"electron_barrier_eV": "The substrate's conduction edge less the Fermi level.", "hole_barrier_eV": "The Fermi level less the substrate's valence edge.", "work_of_separation_J_per_m2": "The energy to part the interface into two relaxed slabs, with the film still strained.", "shortest_distance_across_A": "The shortest distance between an atom of the substrate and one of the film.", "interface_dipole_eV": "How far joining raises the film's levels against the substrate's, from where a common vacuum level puts them.", "standard_errors": "Rough allowances for tied endings, a field in a slab, charge in r²SCAN's bands or a semimetal's gap on the k-mesh. They aren't statistical, and leave out the method's own error."}, "search": ["the learned potential PET-MAD, with D3's dispersion, relaxed 32 placings of 2 pairs of endings, and has a work of separation of 1.59 J/m² for this one", "Si₃Ge ends, before relaxing and in one cell of its face, in Si, SiGe at 0.9 Å, Si₂ at 1.7 Å, SiGe at 2.6 Å (the cut goes through a plane of Si₂, and leaves it partly filled, with Si)", "BaNbO₃ ends, before relaxing and in one cell of its face, in NbO₂, BaO at 2.0 Å", "Si₃Ge's indices are on its ordered cell's axes, and its (210) is the (310) face of its parent diamond structure", "the far face of Si₃Ge, away from the interface, is capped with hydrogen, which the count of atoms includes"], "other_endings": ["in the same DFT with BaNbO₃ ending in BaO, NbO₂ at 2.0 Å, which ranks 0.01 J/m² behind: electron barrier 0.66 eV, hole barrier 0.17 eV, dipole −2.58 eV and work of separation 1.43 J/m², with a bare work function of 2.35 eV for BaNbO₃ and Ba–Ge nearest across (its joined cell's furthest atom, of Si, moved 1.24 Å; less sure, for charge in r²SCAN's own bands and a rearranged joined cell)", "another pair of endings ties with the first, in this ranking or in the potential's alone, so its values could have come first"], "bonding": "shortest distance across 1.73 Å (O–Si, the film's atom first); contacts within 1.17 times their covalent radii and 0.7 Å of both atoms' shortest: O–Si 2.1 per nm² at 1.73–1.76 Å, Nb–Si 5.3 per nm² at 2.54–3.13 Å, Nb–Ge 2.1 per nm² at 2.58–2.68 Å", "structure": {"cell_A": [[5.496, 0.0, 0.0], [0.0, 17.299, 0.0], [0.0, 0.0, 50.4]], "symbols": "Si Ge Si Si Si Ge Si Si Si Ge Si Si Si Ge Si Si Si Ge Si Si Si Ge Si Si Si Ge Si Si Si Ge Si Si Si Ge Si Si Si Ge Si Si Si Ge Si Si Si Ge Si Si Si Ge Si Si H H H H H H Si Ge Si Si Si Ge Si Si Si Ge Si Si Si Ge Si Si Si Ge Si Si Si Ge Si Si Si Ge Si Si Si Ge Si Si Si Ge Si Si Si Ge Si Si Si Ge Si Si Si Ge Si Si Si Ge Si Si H H H H H H Ba O Nb O O Ba O Nb O O Ba O Nb O O Ba O Nb O O Ba O Nb O O Ba O Nb O O Ba O Nb O O Ba O Nb O O Ba O Nb O O Ba O Nb O O Ba O Nb O O Ba O Nb O O Ba O Nb O O Ba O Nb O O Ba O Nb O O Ba O Nb O O Ba O Nb O O Ba O Nb O O", "substrate_atoms": 116, "positions_from_the_learned_potential_A": [[2.99, 4.6, 8.54], [0.11, 1.83, 9.4], [1.39, 6.06, 9.44], [2.69, 7.75, 10.37], [4.09, 3.45, 10.27], [5.5, 5.16, 11.15], [1.4, 0.88, 11.16], [2.75, 2.6, 12.01], [4.1, 6.9, 12.03], [5.49, 0.0, 12.88], [1.41, 4.33, 12.89], [2.75, 6.05, 13.76], [4.08, 1.73, 13.75], [0.0, 3.46, 14.61], [1.4, 7.78, 14.61], [2.75, 0.86, 15.48], [4.09, 5.19, 15.48], [0.0, 6.92, 16.34], [1.4, 2.59, 16.34], [2.75, 4.32, 17.21], [4.09, 0.0, 17.21], [0.0, 1.73, 18.07], [1.4, 6.05, 18.07], [2.75, 7.78, 18.94], [4.09, 3.46, 18.94], [0.0, 5.19, 19.8], [1.4, 0.86, 19.8], [2.75, 2.59, 20.67], [4.09, 6.92, 20.67], [0.0, 0.0, 21.53], [1.4, 4.32, 21.53], [2.75, 6.05, 22.4], [4.09, 1.73, 22.4], [0.0, 3.46, 23.26], [1.4, 7.78, 23.26], [2.75, 0.86, 24.13], [4.09, 5.19, 24.13], [0.0, 6.92, 24.99], [1.4, 2.59, 24.99], [2.73, 4.33, 25.82], [4.09, 17.29, 25.88], [0.02, 1.75, 26.73], [1.42, 6.06, 26.72], [2.84, 7.71, 27.57], [4.13, 3.56, 27.52], [5.47, 5.32, 28.48], [1.51, 0.87, 28.4], [2.79, 2.66, 29.22], [3.88, 6.83, 29.48], [0.04, 0.11, 30.07], [1.1, 4.0, 30.15], [4.74, 2.5, 30.62], [4.03, 5.46, 7.91], [2.48, 3.71, 7.47], [4.93, 0.76, 8.56], [1.05, 2.55, 8.44], [0.54, 6.64, 8.36], [3.54, 8.23, 9.25], [2.99, 13.25, 8.54], [0.11, 10.48, 9.4], [1.39, 14.71, 9.44], [2.69, 16.4, 10.37], [4.09, 12.1, 10.27], [5.5, 13.81, 11.15], [1.4, 9.53, 11.16], [2.75, 11.25, 12.01], [4.1, 15.55, 12.03], [5.49, 8.65, 12.88], [1.41, 12.98, 12.89], [2.75, 14.7, 13.76], [4.08, 10.38, 13.75], [0.0, 12.11, 14.61], [1.4, 16.43, 14.61], [2.75, 9.51, 15.48], [4.09, 13.84, 15.48], [0.0, 15.57, 16.34], [1.4, 11.24, 16.34], [2.75, 12.97, 17.21], [4.09, 8.65, 17.21], [0.0, 10.38, 18.07], [1.4, 14.7, 18.07], [2.75, 16.43, 18.94], [4.09, 12.11, 18.94], [0.0, 13.84, 19.8], [1.4, 9.51, 19.8], [2.75, 11.24, 20.67], [4.09, 15.57, 20.67], [0.0, 8.65, 21.53], [1.4, 12.97, 21.53], [2.75, 14.7, 22.4], [4.09, 10.38, 22.4], [0.0, 12.11, 23.26], [1.4, 16.43, 23.26], [2.75, 9.51, 24.13], [4.09, 13.84, 24.13], [0.0, 15.57, 24.99], [1.4, 11.24, 24.99], [2.7, 12.99, 25.84], [4.12, 8.67, 25.85], [0.03, 10.38, 26.77], [1.35, 14.7, 26.79], [2.78, 16.37, 27.64], [4.02, 12.13, 27.56], [5.31, 13.93, 28.52], [1.47, 9.37, 28.45], [2.74, 11.18, 29.3], [3.9, 15.64, 29.61], [0.09, 8.45, 30.19], [0.9, 12.45, 30.05], [4.69, 10.73, 30.65], [4.03, 14.11, 7.91], [2.48, 12.36, 7.47], [4.93, 9.41, 8.56], [1.05, 11.2, 8.44], [0.54, 15.29, 8.36], [3.54, 16.88, 9.25], [2.99, 1.02, 42.9], [0.23, 1.01, 42.93], [0.24, 1.01, 40.87], [4.36, 16.87, 40.88], [4.36, 2.45, 40.88], [2.98, 1.01, 38.76], [0.24, 1.01, 38.78], [0.25, 1.02, 36.68], [4.37, 16.88, 36.71], [4.35, 2.46, 36.7], [3.03, 1.07, 34.53], [0.26, 1.04, 34.66], [0.35, 0.9, 32.51], [4.41, 16.85, 32.74], [4.39, 2.5, 32.35], [2.99, 6.78, 42.9], [0.23, 6.78, 42.93], [0.24, 6.78, 40.87], [4.36, 5.34, 40.88], [4.36, 8.22, 40.88], [2.98, 6.78, 38.76], [0.24, 6.78, 38.78], [0.22, 6.78, 36.68], [4.34, 5.33, 36.7], [4.35, 8.22, 36.72], [2.92, 6.7, 34.6], [0.15, 6.76, 34.63], [0.11, 6.8, 32.54], [4.27, 5.35, 32.5], [4.24, 8.21, 32.79], [0.24, 3.9, 42.9], [2.98, 3.89, 42.93], [2.99, 3.9, 40.87], [1.61, 2.45, 40.88], [1.61, 5.34, 40.88], [0.24, 3.9, 38.76], [2.99, 3.9, 38.78], [2.97, 3.89, 36.66], [1.61, 2.46, 36.71], [1.59, 5.32, 36.7], [0.17, 3.88, 34.47], [2.95, 3.88, 34.57], [2.8, 4.0, 32.3], [1.65, 2.4, 32.59], [1.53, 5.44, 32.71], [2.99, 12.55, 42.9], [0.23, 12.54, 42.93], [0.24, 12.55, 40.87], [4.36, 11.1, 40.88], [4.36, 13.99, 40.88], [2.98, 12.54, 38.76], [0.24, 12.55, 38.78], [0.25, 12.55, 36.7], [4.36, 11.11, 36.73], [4.38, 13.99, 36.73], [3.02, 12.57, 34.57], [0.24, 12.53, 34.66], [0.34, 12.61, 32.5], [4.4, 11.02, 32.38], [4.43, 13.95, 32.58], [0.24, 9.67, 42.9], [2.98, 9.66, 42.93], [2.99, 9.66, 40.87], [1.61, 8.22, 40.88], [1.61, 11.1, 40.88], [0.24, 9.66, 38.76], [2.99, 9.66, 38.78], [2.98, 9.67, 36.72], [1.6, 8.22, 36.69], [1.61, 11.11, 36.73], [0.19, 9.68, 34.63], [2.99, 9.73, 34.66], [2.85, 9.57, 32.7], [1.54, 8.24, 32.82], [1.65, 11.1, 32.71], [0.24, 15.43, 42.9], [2.98, 15.42, 42.93], [2.99, 15.43, 40.87], [1.61, 13.99, 40.88], [1.61, 16.87, 40.88], [0.24, 15.43, 38.76], [2.99, 15.43, 38.78], [3.01, 15.43, 36.69], [1.63, 13.98, 36.71], [1.63, 16.88, 36.7], [0.29, 15.42, 34.59], [3.05, 15.39, 34.65], [3.07, 15.41, 32.56], [1.69, 14.01, 32.66], [1.72, 16.82, 32.68]], "relaxed_positions_A": [[2.99, 4.6, 8.54], [0.11, 1.83, 9.4], [1.39, 6.06, 9.44], [2.69, 7.75, 10.37], [4.09, 3.45, 10.27], [5.5, 5.16, 11.15], [1.4, 0.88, 11.16], [2.75, 2.6, 12.01], [4.1, 6.9, 12.03], [5.49, 0.0, 12.88], [1.41, 4.33, 12.89], [2.75, 6.05, 13.76], [4.08, 1.73, 13.75], [0.0, 3.46, 14.61], [1.4, 7.78, 14.61], [2.75, 0.86, 15.48], [4.09, 5.19, 15.48], [0.0, 6.92, 16.34], [1.4, 2.59, 16.34], [2.75, 4.32, 17.21], [4.09, 0.0, 17.21], [0.0, 1.73, 18.07], [1.4, 6.05, 18.07], [2.75, 7.78, 18.94], [4.09, 3.46, 18.94], [0.0, 5.19, 19.8], [1.4, 0.86, 19.8], [2.75, 2.59, 20.67], [4.09, 6.92, 20.67], [0.0, 0.0, 21.53], [1.4, 4.32, 21.53], [2.75, 6.05, 22.4], [4.09, 1.73, 22.4], [0.0, 3.46, 23.26], [1.4, 7.78, 23.26], [2.75, 0.86, 24.13], [4.09, 5.19, 24.13], [0.0, 6.92, 24.99], [1.4, 2.59, 24.99], [2.73, 4.32, 25.81], [4.09, 17.28, 25.9], [0.02, 1.74, 26.73], [1.46, 6.08, 26.66], [2.82, 7.73, 27.6], [4.14, 3.55, 27.49], [5.48, 5.34, 28.33], [1.51, 0.88, 28.41], [2.78, 2.72, 29.22], [3.98, 6.79, 29.46], [0.03, 0.15, 30.09], [1.01, 4.06, 30.02], [4.74, 2.51, 30.59], [4.03, 5.46, 7.91], [2.48, 3.71, 7.47], [4.93, 0.76, 8.56], [1.05, 2.55, 8.44], [0.54, 6.64, 8.36], [3.54, 8.23, 9.25], [2.99, 13.25, 8.54], [0.11, 10.48, 9.4], [1.39, 14.71, 9.44], [2.69, 16.4, 10.37], [4.09, 12.1, 10.27], [5.5, 13.81, 11.15], [1.4, 9.53, 11.16], [2.75, 11.25, 12.01], [4.1, 15.55, 12.03], [5.49, 8.65, 12.88], [1.41, 12.98, 12.89], [2.75, 14.7, 13.76], [4.08, 10.38, 13.75], [0.0, 12.11, 14.61], [1.4, 16.43, 14.61], [2.75, 9.51, 15.48], [4.09, 13.84, 15.48], [0.0, 15.57, 16.34], [1.4, 11.24, 16.34], [2.75, 12.97, 17.21], [4.09, 8.65, 17.21], [0.0, 10.38, 18.07], [1.4, 14.7, 18.07], [2.75, 16.43, 18.94], [4.09, 12.11, 18.94], [0.0, 13.84, 19.8], [1.4, 9.51, 19.8], [2.75, 11.24, 20.67], [4.09, 15.57, 20.67], [0.0, 8.65, 21.53], [1.4, 12.97, 21.53], [2.75, 14.7, 22.4], [4.09, 10.38, 22.4], [0.0, 12.11, 23.26], [1.4, 16.43, 23.26], [2.75, 9.51, 24.13], [4.09, 13.84, 24.13], [0.0, 15.57, 24.99], [1.4, 11.24, 24.99], [2.69, 13.0, 25.85], [4.13, 8.67, 25.88], [0.01, 10.43, 26.77], [1.34, 14.72, 26.82], [2.8, 16.38, 27.69], [4.02, 12.18, 27.59], [5.31, 13.97, 28.57], [1.49, 9.43, 28.4], [2.72, 11.21, 29.34], [3.89, 15.67, 29.7], [0.07, 8.51, 30.07], [0.86, 12.44, 30.06], [4.69, 10.74, 30.67], [4.03, 14.11, 7.91], [2.48, 12.36, 7.47], [4.93, 9.41, 8.56], [1.05, 11.2, 8.44], [0.54, 15.29, 8.36], [3.54, 16.88, 9.25], [3.07, 1.03, 42.98], [0.32, 1.02, 43.0], [0.32, 1.02, 40.95], [4.44, 16.88, 40.96], [4.44, 2.46, 40.95], [3.07, 1.02, 38.84], [0.32, 1.02, 38.86], [0.33, 1.03, 36.75], [4.46, 16.89, 36.77], [4.43, 2.47, 36.8], [3.11, 1.16, 34.55], [0.36, 1.1, 34.71], [0.42, 0.94, 32.52], [4.5, 16.9, 32.74], [4.41, 2.55, 32.29], [3.07, 6.79, 42.98], [0.32, 6.78, 43.0], [0.32, 6.79, 40.95], [4.44, 5.35, 40.96], [4.44, 8.23, 40.95], [3.07, 6.79, 38.84], [0.32, 6.79, 38.86], [0.31, 6.78, 36.75], [4.42, 5.34, 36.84], [4.43, 8.23, 36.82], [3.02, 6.66, 34.57], [0.27, 6.75, 34.83], [0.12, 6.8, 32.12], [4.33, 5.31, 32.52], [4.39, 8.12, 32.74], [0.32, 3.91, 42.98], [3.06, 3.9, 43.0], [3.07, 3.91, 40.95], [1.69, 2.46, 40.96], [1.69, 5.35, 40.95], [0.32, 3.91, 38.84], [3.07, 3.91, 38.86], [3.05, 3.9, 36.75], [1.69, 2.47, 36.84], [1.68, 5.34, 36.84], [0.24, 3.95, 34.44], [3.03, 3.91, 34.83], [2.77, 4.12, 31.97], [1.72, 2.56, 32.51], [1.58, 5.47, 32.7], [3.07, 12.56, 42.98], [0.32, 12.55, 43.0], [0.32, 12.56, 40.95], [4.44, 11.11, 40.96], [4.44, 14.0, 40.95], [3.07, 12.55, 38.84], [0.32, 12.56, 38.86], [0.33, 12.55, 36.75], [4.44, 11.11, 36.78], [4.46, 14.0, 36.79], [3.11, 12.56, 34.62], [0.32, 12.53, 34.73], [0.43, 12.64, 32.56], [4.48, 11.0, 32.4], [4.5, 13.98, 32.62], [0.32, 9.68, 42.98], [3.06, 9.67, 43.0], [3.07, 9.67, 40.95], [1.69, 8.23, 40.96], [1.69, 11.11, 40.95], [0.32, 9.67, 38.84], [3.07, 9.67, 38.86], [3.06, 9.67, 36.8], [1.68, 8.23, 36.79], [1.7, 11.11, 36.79], [0.28, 9.6, 34.64], [3.08, 9.67, 34.67], [2.91, 9.55, 32.71], [1.62, 8.17, 32.66], [1.71, 11.07, 32.7], [0.32, 15.44, 42.98], [3.06, 15.43, 43.0], [3.07, 15.44, 40.95], [1.69, 14.0, 40.96], [1.69, 16.88, 40.95], [0.32, 15.44, 38.84], [3.07, 15.44, 38.86], [3.09, 15.45, 36.75], [1.71, 13.99, 36.77], [1.71, 16.89, 36.75], [0.37, 15.47, 34.64], [3.13, 15.41, 34.7], [3.17, 15.45, 32.62], [1.75, 14.03, 32.72], [1.81, 16.9, 32.72]], "largest_force_eV_per_A": 0.26}, "notes_on_the_results": {"warnings": ["Si₃Ge's bare levels, and so the dipole, are those of its partly filled plane, and may be far from a real surface's. So may the line-up, where the crystals hardly bond.", "Relaxation hadn't settled in the joined cell (0.26 eV/Å)."]}, "run_times": ["structure search with the learned potential PET-MAD and D3 (206 atoms): 613 s on 16 vCPUs (AMD EPYC).", "r²SCAN+rVV10 potentials and edges of a bulk crystal in our DFT code (4 atoms): 4 s on 16 vCPUs (AMD EPYC).", "HSE06 band edges of a bulk crystal in our DFT code (4 atoms): 7 s on 16 vCPUs (AMD EPYC).", "r²SCAN+rVV10 relaxation of a slab in our DFT code, 5 runs (90 to 206 atoms): 545 to 6,716 s each on 16 vCPUs (AMD EPYC).", "r²SCAN+rVV10 single point of a slab in our DFT code, 3 runs (90 to 206 atoms): 187 to 3,347 s each on 16 vCPUs (AMD EPYC).", "r²SCAN+rVV10 relaxation of a slab in our DFT code, 2 runs (116 to 206 atoms): 424 to 853 s each on 16 vCPUs (AMD EPYC).", "r²SCAN+rVV10 single point of a slab in our DFT code, 2 runs (116 to 206 atoms): 85 to 317 s each on 16 vCPUs (AMD EPYC)."]}